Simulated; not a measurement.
{"formula": "Mo3CoPtN", "space_group": "P2_13", "property": "plasma frequency and Fermi velocity", "method": {"name": "r²SCAN", "program": "The DFT code and BoltzTraP2 26.3.1", "known_error": "In our tests on 28 metals, its plasma frequencies missed the measured ones by 13% in the median and were mostly too high, most of all in the magnets Fe and FeSn, at 1.7 and 2.6 times the measured."}, "notes": ["BoltzTraP2 interpolated the bands from 292 irreducible k-points. The sums over the Fermi surface are at 300 K, without spin–orbit coupling. The plasma frequency is Drude's, unscreened. All electrons are taken to have one mean free path λ, which isn't calculated. Correlations that make electrons heavier are left out.", "These are the figures of the magnetic order that is given, and can change much with that order.", "The remaining notes are on the crystal's structure and ground state.", "r²SCAN can give a metal moments that are too large, or that the real one lacks, and can choose the wrong order."], "values": {"plasma_frequency_eV": 1.7, "rms_fermi_velocity_1e5_m_per_s": 1.36, "resistivity_times_mean_free_path_1e-16_ohm_m2": 25.0, "spin_polarisation_of_current_percent": 3}, "structure": {"cell": {"a": 6.746}, "sites": [["Mo", "12b", 0.0403, 0.1275, 0.8055], ["Co", "4a", 0.1858, 0.1858, 0.1858], ["Pt", "4a", 0.5635, 0.5635, 0.5635], ["N", "4a", 0.874, 0.874, 0.874]], "relaxed_in": "r²SCAN", "starting_structure": "a guess, made by putting other elements into another crystal's structure, and relaxing or resizing it with learned potentials"}, "ground_state": {"method": "r²SCAN", "program": "dft", "energy_above_hull_meV_per_atom": 0, "magnetic_order": "ferromagnetic"}, "notes_on_the_results": {"notes": ["The mean plasma frequency is 1.22 eV for the majority spin and 1.19 eV for the minority spin, which add in squares. In these sums the two spins have 0.30 and 0.47 states per eV and atom, with root-mean-square velocities of 1.55 and 1.22 × 10⁵ m/s. With one relaxation time, the current's spin polarisation is 3%, in favour of the majority spin."]}, "run_times": {"this_property": ["r²SCAN single point with band energies, 10 runs (24 atoms, 432 k-points, spin-polarised): from 43 s (bands at 22 k-points) to 5.0 min (bands at 292 k-points) on 16 vCPUs, summing to 23 min.", "BoltzTraP2, band interpolation and Boltzmann transport, 4 runs (24 atoms): from 3 s (18 bands, 22 irreducible k-points) to 7 s (21 bands, 292 irreducible k-points) on 4 vCPUs (AMD EPYC), summing to 19 s.", "Together these used 6.0 vCPU-hours."]}}